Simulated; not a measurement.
{"reaction": "SiCl(CH3)3 + BH3 → SiH(CH3)3 + BH2Cl", "what": "Exchange of ligands in the gas: Cl on Si changes places with H on the B of BH3.", "about": "One reaction of two uncharged molecules in the gas. The first is a precursor for atomic layer or chemical vapour deposition, a fragment of one or the product of its earlier exchanges, and the other a co-reactant, etchant, by-product or radical that it may meet. Such reactions run where doses overlap, and are only analogues of those on a surface. The reaction was listed by rule, so the same pair may react faster in another way, and its molecules may never have been made. Each is taken as a monomer, though some, such as BH3 and many of Al's, dimerise. Formulas show which atoms are joined, and no multiple bonds.", "method": {"program": "PySCF 2.15.1, in Gaussian basis sets with density fitting. Elements beyond Kr have scalar-relativistic core potentials, and lighter ones no relativity.", "search": "The learned potential OrbMol-v2 searched each molecule's shapes, conformers and spins. It sought the path from random guesses with the bonds half made, and by drawing the free molecules together, and followed each saddle down on both sides. Isomers of one complex are taken to interconvert freely.", "structures": "The lowest few forms of each molecule and the lowest path's saddles were relaxed in ωB97X-D3(BJ), in def2-TZVP with def2-SVP on C and H. So were that path's intermediates, and the reactants' complex and the deepest one where the potential binds them by over 34 kJ/mol, in one whole spin. That functional also gave the harmonic vibrations (by finite differences), the dipoles, the Mayer bond orders and the Hirshfeld charges, whose free atoms are spherical, spin-restricted Hartree–Fock ones.", "energies": "Single points on those structures in def2-TZVPD, with no counterpoise correction. ωB97M-V is the main method, and each molecule has the spin that is lowest in it. Open shells are unrestricted, and so is a singlet saddle, pair's complex or molecule with a partly filled d shell, where ωB97X-D3(BJ) finds that lower. Those states were tested for stability only in that functional, from which the others start. The d⁰ molecules of Cr, Ru and Os were tested too, unless a doubt says otherwise, but are taken as open shells only where all four functionals prefer that by 8 kJ/mol or more, since exact exchange favours it. Other singlet molecules are restricted and untested. r²SCAN has no exact exchange, and usually puts barriers too low. Spin–orbit coupling is left out, but for the levels of free O, OH and halogen atoms, which are from separate first-order PBE0 runs in our DFT code.", "CCSD(T)": "On restricted Hartree–Fock orbitals with a frozen core, in def2-TZVPP, plus MP2's change on going to def2-QZVPP. It isn't extrapolated to a complete basis. Transition metals' outer s and p shells, and the d shells of Ga to Br and In to I, are correlated in these valence bases with no counterpoise correction, which overbinds their saddles and complexes (by up to 26 kJ/mol, or 39%, in a few tests in MP2).", "thermal_terms": "Ideal gases at 1 bar, of rigid rotors with unscaled harmonic vibrations, each in one conformer. The entropy of modes under about 100 cm⁻¹ is damped by Grimme's formula. All the methods share these terms.", "rates": "Transition-state theory from the free reactants over each saddle, with Eckart's tunnelling. That is in series with their meeting, as hard spheres 5 Å across, and with the products' parting, by detailed balance with such a meeting (or for a single product, with its falling apart at kT/h). They're forward rates, in the limit of high pressure, with any complex in a steady state. An error of 10 kJ/mol changes one eightfold at 300 °C. The shared entropies' error can be tenfold too, and isn't in the spread."}, "known_errors": ["Against measurements on small molecules, ωB97M-V missed three of our five marks. Its reaction enthalpies are off by 7 kJ/mol on average (8%) in 27 cases with no transition metal, which passed, and by 20 (24%) in 14 with one, which missed. Its 16 rates of abstraction are off threefold on average, which passed. Its 12 other rates are off twentyfold, and their changes between like cases by 106%, which missed. The worst are its only two of transition metals: Ti(NMe2)4 with NH3 is ten million times too slow, for no known reason, and Fe(CO)4 with H2, which changes spin, 20,000 times too fast. Its 20 activation energies are off by 7 kJ/mol (42%), which missed. In that order CCSD(T), which lacks that Ti case, is off by 6%, 16%, elevenfold, eightfold and 21%. Four more cases have no calculated rate. Nearly all the rates are of silanes and germanes, and none is of Mo, W, Ru, Rh or Ir, nor of an exchange between centres, a silylation, an addition to an oxo or a transfer of O.", "In 47 random cases with a rate, most of them small, a separate search from other random starts gave one over ten times higher in 1 (2%), by 300,000 times, and over ten times lower in 2.", "DFT refines only the potential's lowest saddle for a stage, unless that fails. "], "molecules": {"SiCl(CH3)3": {"spin": "singlet", "reacting_bonds": ["Si–Cl 2.08 Å, order 1.09"], "charges_e": ["Si +0.39"], "dipole_D": 2.32, "symmetry_number": 3}, "BH3": {"spin": "singlet", "reacting_bonds": ["B–H 1.20 Å, order 0.98"], "charges_e": ["B +0.18"], "dipole_D": 0.0, "symmetry_number": 6}, "SiH(CH3)3": {"spin": "singlet", "reacting_bonds": ["Si–H 1.49 Å, order 0.94"], "charges_e": ["Si +0.36"], "dipole_D": 0.64, "symmetry_number": 3}, "BH2Cl": {"spin": "singlet", "reacting_bonds": ["B–Cl 1.74 Å, order 1.32"], "charges_e": ["B +0.17"], "dipole_D": 0.64, "symmetry_number": 2}}, "reaction_enthalpy_at_298_K_kJ_mol": {"ωB97M-V": 17.1, "PW6B95-D3(BJ)": 11.8, "PBE0-D3(BJ)": 12.3, "r²SCAN-D4": 13.1, "CCSD(T)": 14.9, "range": "5.3 kJ/mol, 38% of their mean size", "signs": "agree"}, "of_which_zero_point_kJ_mol": 3.6, "reaction_entropy_at_298_K_J_mol_K": 15.2, "ωB97M-V_reaction_free_energy_at_1_bar_kJ_mol": {"100 °C": 11.4, "200 °C": 10.1, "300 °C": 8.8, "400 °C": 7.6}, "paths": [{"whole_spin": "singlet", "tries": 128, "path": "The lowest found. A lower one may exist.", "stages": [{"saddle_between": "the reactants' complex and the products' complex, by descents on the potential, whose saddle is like this one", "imaginary_mode_cm-1": "232i", "enthalpy_over_the_free_reactants_at_298_K_kJ_mol": {"ωB97M-V": 48.4, "PW6B95-D3(BJ)": 37.5, "PBE0-D3(BJ)": 31.7, "r²SCAN-D4": 36.4, "CCSD(T)": 57.6, "range": "25.9 kJ/mol, 61% of their mean size", "signs": "agree"}, "of_which_zero_point_kJ_mol": 14.1, "entropy_at_298_K_J_mol_K": -144.2, "parting": ["Si–Cl 2.40 Å, order 0.54", "B–H 1.24 Å, order 0.65"], "forming": ["Si–H 1.86 Å, order 0.30", "B–Cl 1.95 Å, order 0.75"], "other_bonds_between_the_two": ["Si–B 2.47 Å, order 0.18"], "charge_on_the_first_reactants_atoms_e": 0.21, "structure_Å": "C 0.00 0.00 0.00; H 0.74 0.20 0.80; H -0.35 0.97 -0.38; H 0.49 -0.53 -0.83; Si -1.42 -0.98 0.72; C -0.97 -2.76 1.04; H -0.16 -2.77 1.79; H -1.82 -3.33 1.44; H -0.60 -3.25 0.13; C -1.86 -0.06 2.29; H -0.94 0.12 2.87; H -2.57 -0.62 2.91; H -2.30 0.92 2.05; Cl -2.28 -1.23 -1.50; B -3.70 -0.88 -0.22; H -3.80 0.31 -0.10; H -4.67 -1.52 -0.51; H -3.22 -1.42 0.80"}], "lowest_complexes_found": [{"what": "the reactants' complex", "enthalpy_over_the_free_reactants_at_298_K_kJ_mol": {"ωB97M-V": -24.7, "PW6B95-D3(BJ)": -29.0, "PBE0-D3(BJ)": -32.5, "r²SCAN-D4": -30.9, "range": "7.8 kJ/mol, 27% of their mean size", "signs": "agree"}, "entropy_at_298_K_J_mol_K": -117.3, "parting": ["Si–Cl 2.12 Å, order 0.92", "B–H 1.20 Å, order 0.95"], "forming": ["Si–H 3.14 Å, order 0.00", "B–Cl 2.23 Å, order 0.42"], "charge_on_the_first_reactants_atoms_e": 0.27}]}], "rates": {"°C": [100, 200, 300, 400], "log10_rate_constant_cm3_per_molecule_and_s": {"ωB97M-V": [-20.8, -19.2, -18.2, -17.4], "PW6B95-D3(BJ)": [-19.2, -18.0, -17.2, -16.6], "PBE0-D3(BJ)": [-18.4, -17.4, -16.6, -16.1], "r²SCAN-D4": [-19.1, -17.9, -17.1, -16.5], "CCSD(T)": [-22.0, -20.2, -19.0, -18.1], "range": [3.6, 2.8, 2.4, 2.0]}, "ωB97M-V_log10_chance_per_collision": [-11.6, -10.1, -9.1, -8.3], "ωB97M-V_limited_at_300_°C_by": "a saddle", "ωB97M-V_tunnelling_factor_at_the_highest_saddle": [1.0, 1.0, 1.0, 1.0]}, "run_times": ["search over shapes, conformers and spins, with the learned potential OrbMol-v2, 4 runs (4 to 14 atoms): 12 to 29 s each on 4 vCPUs (AMD EPYC, Intel Xeon).", "ωB97X-D3(BJ) relaxations and vibrations, and single points in four functionals, in PySCF (14 atoms): 279 s on 8 vCPUs (Intel Xeon).", "ωB97X-D3(BJ) relaxations and vibrations, and single points in four functionals, in PySCF, 3 runs (4 to 14 atoms): 14 to 213 s each on 4 vCPUs (AMD EPYC).", "search for a reaction's path, with the learned potential OrbMol-v2, 2 runs (18 atoms): 366 to 642 s each on 16 vCPUs (AMD EPYC, Intel Xeon).", "ωB97X-D3(BJ) saddle search and vibrations, and single points in four functionals, in PySCF (18 atoms): 764 s on 8 vCPUs (Intel Xeon).", "ωB97X-D3(BJ) relaxation of a complex, its vibrations, and single points in four functionals, in PySCF (18 atoms): 434 s on 8 vCPUs (AMD EPYC).", "CCSD(T) in a triple-zeta basis, and MP2 in that and a quadruple-zeta one, in PySCF, 2 runs (14 to 18 atoms): 504 to 1,837 s each on 16 vCPUs (AMD EPYC).", "CCSD(T) in a triple-zeta basis, and MP2 in that and a quadruple-zeta one, in PySCF, 2 runs (4 atoms): 5 to 42 s each on 4 vCPUs (AMD EPYC).", "CCSD(T) in a triple-zeta basis, and MP2 in that and a quadruple-zeta one, in PySCF (14 atoms): 525 s on 8 vCPUs (Intel Xeon)."]}